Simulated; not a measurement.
{"formula": "Ti5Pt3", "space_group": "P6_3/mcm", "property": "orbital make-up of the electronic states", "method": {"name": "r²SCAN, with Löwdin's projections of the states", "program": "our DFT code", "known_error": "In our tests on 61 crystals, our DFT code and VASP agreed within 0.05 eV on a centre and 1 point on a share nine times in ten, but another choice of orbitals often changes a share by 10 to 60% of itself, and typically moves a centre by 0.1 eV, or by 0.3 for an early metal's d and 0.7 for a metal's p."}, "notes": ["Our DFT code projects the states on free atoms' orbitals, made orthogonal by Löwdin's method, and our own script averages over energy, so counts and shares are approximate.", "A shell's centre is the mean energy of the middle 80% of its filled states, over all its element's atoms, and its marks are the means around their 10% and 90% points. Its count includes its share of the bonds, so a formally empty shell has one too.", "Energies are from the Fermi level, and states are counted down to −12 eV, or −17 for Ti 3d. A shell may have gaps between its marks, so its centre is a mean and needn't be a level. Weight in a distant band can pull a mark far out, and the centre too.", "Densities of states are of both spins, and are converged to about 5%, except beside narrow peaks and in dips. Those at the Fermi level are averaged over about 0.1 eV, so beside a steep edge they take in its tail.", "The rest of the states lies in shells that aren't named, such as most elements' outer s, or in no orbital, as between the atoms. Most metals' empty p shells aren't projected on, so their neighbours' counts and shares take in part of that weight.", "These states are calculated without spin–orbit coupling, which would split Pt 5d."], "caution": "The crystal's structure or ground state is in some doubt; see the notes after the results.", "structure": {"cell": {"a": 7.792, "c": 4.969}, "sites": [["Ti", "4d", "1/3", "2/3", 0], ["Ti", "6g", 0.2431, 0, 0.25], ["Pt", "6g", 0.6021, 0, 0.25]], "relaxed_in": "r²SCAN", "starting_structure": "a guess, made by putting other elements into another crystal's structure, and relaxing or resizing it with learned potentials"}, "values": {"filled_shells": {"Ti 3d": {"electrons_per_atom": 2.9, "centre_eV": -1.84, "lower_mark_eV": -5.1, "upper_mark_eV": -0.3}, "Pt 5d": {"electrons_per_atom": 8.8, "centre_eV": -4.31, "lower_mark_eV": -5.4, "upper_mark_eV": -2.9}}, "states_at_the_fermi_level_per_eV_per_atom": 0.64, "mean_states_per_eV_per_atom_in_ranges_from_the_fermi_level": {"−1.5 to 0 eV": 0.94, "−0.3 to 0 eV": 1.0, "0 to 0.3 eV": 0.65, "0 to 1.5 eV": 1.13}, "shares_at_the_fermi_level_percent": {"Ti 3d": 71, "Pt 5d": 7, "the rest": 22}, "states_at_the_fermi_level_per_eV_per_atom_of_its_element": {"Ti 3d": 0.72, "Pt 5d": 0.12}}, "ground_state": {"method": "r²SCAN", "program": "our DFT code", "energy_above_hull_meV_per_atom": 14, "magnetic_order": "antiferromagnetic"}, "notes_on_the_results": {"notes": ["Within 1.5 eV of the Fermi level the density of states, per eV and atom and averaged over about 0.1 eV, is highest (1.85) at +0.55 eV. It stays above half of that from +0.33 to +1.13 eV. Within 1.5 eV of the Fermi level it is lowest (0.59) at +0.05 eV.", "The remaining notes are on the crystal's structure and ground state.", "The crystal lies 14 meV per atom above another structure of this formula, one built by analogy with a form of Ti₅VPt₂, in space group P-4m2.", "Only some starts reach its moments, and DFT often gives such a metal moments that the real one lacks, so this one's may not be real."]}, "run_times": {"this_property": ["Our DFT code, r²SCAN single point with density of states (32 atoms, 144 k-points, 700-point k-mesh for the density of states, spin-polarised): 13 min on 16 vCPUs (Intel Xeon)."]}}